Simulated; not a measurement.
{"series": "Core-level shifts of the host's atoms around a guest on a site of N in orthorhombic Si₂N₂O", "what_changes": "the guest and the charge, and with them at times the shape or the kind of site", "about": "These values are gathered from the members' own records, and the series may have further members that aren't given here. A pair of members is compared in the methods that have both. The methods disagree on it if two put it in opposite orders, each by more than any stated margin, and it's otherwise too close to tell if one is within that margin. Signs are counted likewise. A percentage is null where the mean size is within the margin. Agreement between methods doesn't show that they're right.", "quantities": [{"quantity": "the N 1s shift of any N that is bonded to H, or else of the defect's own N, or else of the one whose bonds it changes most, or if our count of bonds finds none, of the one within 5.5 Å that has the largest initial-state shift, against its own site in the perfect crystal (or, if it's on none, the mean of the sites), in eV", "methods_and_checks": ["Each is a ΔSCF shift in VASP, with a whole core hole, on r²SCAN's structure in a cell of 160 sites, and is positive for a higher binding energy. A small v is a vacancy. This method missed its lab check: r²SCAN's shifts of hosts' atoms were a mean 56% off those measured for the same bonds at surfaces, at interfaces and in films, mostly too large at charged defects and too small at neutral ones, and its shifts of guests were 89% off. That of Si–H in silicon had the wrong sign, and no metal's line was checked."], "members": [{"member": "C_N(+1)", "note": "The N is on or near a site of its own, 2.8 Å from the nearest part of the defect, and has 3 Si at 1.72 to 1.76 Å. It was chosen for its initial-state shift. With the hole the lowest empty level lies only 0.11 eV in r²SCAN above the highest filled one, at this k-point, and the far atoms feel only part of the charge that they do of a hole in the perfect crystal (52% in r²SCAN and 68% in HSE06). So some charge may have fallen towards that hole, or another final state may lie close by, and this shift is less sure.", "r²SCAN": 0.59, "HSE06": 0.79}, {"member": "C_N(-1)", "note": "The N is on or near a site of its own, 2.8 Å from the nearest part of the defect, and has 3 Si at 1.70 to 1.75 Å. It was chosen for its initial-state shift.", "r²SCAN": -0.94, "HSE06": -0.95, "PBEsol": -0.91}], "agreement": {"margin": 0.1, "all methods": {"on_each_member's_sign": {"agree": 2, "disagree": 0}, "on_each_pair's_order": {"agree": 1, "disagree": 0}}, "HSE06 against r²SCAN": {"on_each_member's_sign": {"agree": 2, "disagree": 0}, "on_each_pair's_order": {"agree": 1, "disagree": 0}, "mean_difference": 0.095, "mean_absolute_difference_as_percent_of_the_mean_size": 13.7, "mean_absolute_difference_in_changes_between_members_as_percent_of_their_mean_size": 13.7}}}]}